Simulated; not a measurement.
{"series": "Diffusion of C as an interstitial, or on a site beside an interstitial Si atom, at charge 0, along grain boundaries of Si (diamond)", "what_changes": "the boundary", "about": "These values are gathered from the members' own records, and the series may have further members that aren't given here. A pair of members is compared in the methods that have both. The methods disagree on it if two put it in opposite orders, each by more than any stated margin, and it's otherwise too close to tell if one is within that margin. Signs are counted likewise. A percentage is null where the mean size is within the margin. Agreement between methods doesn't show that they're right.", "quantities": [{"quantity": "migration barrier in the easiest direction, in eV", "methods_and_checks": ["r²SCAN forms and saddles in the DFT code, from a learned potential's search, with the other methods as single points on those structures, scaled to their own lattices. They're at 0 K, with one defect in a small periodic cell. Each migration barrier counts from the lowest state in its own cell, so a boundary that binds the mover can have a higher one than the crystal and still carry more. A migration barrier leaves out the cost of forming the defect. A charged cell has no correction for its images. DD-PBE0 is a dielectric-dependent hybrid, whose share of exact exchange, 0.085, is one over r²SCAN's electronic permittivity of the host. Too few measurements could be compared to pass or fail our migration barriers in semiconductors. The mean error of r²SCAN was 1.39 eV for 5 activation energies of guests in polycrystalline Si, two of them of one guest (51% of their size, with 4 of ours too low). A dopant's measured one includes the cost of forming the defect that carries it, which a migration barrier doesn't. Counted instead from the dopant on its site, as we did only afterwards, As's two values are 30 and 33% too low."], "members": [{"member": "Σ3 (111)[1-10] symmetric tilt boundary", "r²SCAN": 0.71, "HSE06": 0.78, "DD-PBE0": 0.67, "PBEsol": 0.51}, {"member": "Σ9 (221)[1-10] symmetric tilt boundary", "r²SCAN": 0.88, "HSE06": 0.87, "DD-PBE0": 0.78, "PBEsol": 0.64}, {"member": "Σ5 (310)[001] symmetric tilt boundary", "r²SCAN": 1.15, "HSE06": 1.01, "DD-PBE0": 0.96, "PBEsol": 0.75}, {"member": "Σ5 (210)[001] symmetric tilt boundary", "r²SCAN": 1.35, "HSE06": 1.41, "DD-PBE0": 1.26, "PBEsol": 1.12}, {"member": "Σ3 (112)[1-10] symmetric tilt boundary", "r²SCAN": 1.47, "HSE06": 1.58, "DD-PBE0": 1.47, "PBEsol": 1.48}], "agreement": {"margin": 0.05, "all methods": {"on_each_member's_sign": {"agree": 5, "disagree": 0}, "on_each_pair's_order": {"agree": 10, "disagree": 0}}, "HSE06 against r²SCAN": {"on_each_member's_sign": {"agree": 5, "disagree": 0}, "on_each_pair's_order": {"agree": 10, "disagree": 0}, "mean_difference": 0.018, "mean_absolute_difference_as_percent_of_the_mean_size": 7.0, "mean_absolute_difference_in_changes_between_members_as_percent_of_their_mean_size": 29.1}, "DD-PBE0 against r²SCAN": {"on_each_member's_sign": {"agree": 5, "disagree": 0}, "on_each_pair's_order": {"agree": 10, "disagree": 0}, "mean_difference": -0.084, "mean_absolute_difference_as_percent_of_the_mean_size": 7.6, "mean_absolute_difference_in_changes_between_members_as_percent_of_their_mean_size": 22.1}, "PBEsol against r²SCAN": {"on_each_member's_sign": {"agree": 5, "disagree": 0}, "on_each_pair's_order": {"agree": 10, "disagree": 0}, "mean_difference": -0.212, "mean_absolute_difference_as_percent_of_the_mean_size": 19.4, "mean_absolute_difference_in_changes_between_members_as_percent_of_their_mean_size": 43.2}}}, {"quantity": "segregation energy of the lowest state, in eV (negative where it's bound)", "methods_and_checks": ["r²SCAN forms and saddles in the DFT code, from a learned potential's search, with the other methods as single points on those structures, scaled to their own lattices. They're at 0 K, with one defect in a small periodic cell. Each migration barrier counts from the lowest state in its own cell, so a boundary that binds the mover can have a higher one than the crystal and still carry more. A migration barrier leaves out the cost of forming the defect. A charged cell has no correction for its images. DD-PBE0 is a dielectric-dependent hybrid, whose share of exact exchange, 0.085, is one over r²SCAN's electronic permittivity of the host. Too few measurements could be compared to pass or fail our migration barriers in semiconductors. The mean error of r²SCAN was 1.39 eV for 5 activation energies of guests in polycrystalline Si, two of them of one guest (51% of their size, with 4 of ours too low). A dopant's measured one includes the cost of forming the defect that carries it, which a migration barrier doesn't. Counted instead from the dopant on its site, as we did only afterwards, As's two values are 30 and 33% too low."], "members": [{"member": "Σ3 (111)[1-10] symmetric tilt boundary", "r²SCAN": -0.03, "HSE06": -0.03, "DD-PBE0": -0.04, "PBEsol": -0.02}, {"member": "Σ9 (221)[1-10] symmetric tilt boundary", "r²SCAN": -0.45, "HSE06": -0.47, "DD-PBE0": -0.44, "PBEsol": -0.37}, {"member": "Σ5 (310)[001] symmetric tilt boundary", "r²SCAN": -0.94, "HSE06": -0.92, "DD-PBE0": -0.87, "PBEsol": -0.81}, {"member": "Σ5 (210)[001] symmetric tilt boundary", "r²SCAN": -0.95, "HSE06": -0.97, "DD-PBE0": -0.92, "PBEsol": -0.81}, {"member": "Σ3 (112)[1-10] symmetric tilt boundary", "r²SCAN": -0.91, "HSE06": -1.0, "DD-PBE0": -0.95, "PBEsol": -1.06}], "agreement": {"margin": 0.05, "all methods": {"on_each_member's_sign": {"agree": 4, "disagree": 0, "too_close_to_tell": 1}, "on_each_pair's_order": {"agree": 7, "disagree": 0, "too_close_to_tell": 3}}, "HSE06 against r²SCAN": {"on_each_member's_sign": {"agree": 4, "disagree": 0, "too_close_to_tell": 1}, "on_each_pair's_order": {"agree": 7, "disagree": 0, "too_close_to_tell": 3}, "mean_difference": -0.022, "mean_absolute_difference_as_percent_of_the_mean_size": 4.6, "mean_absolute_difference_in_changes_between_members_as_percent_of_their_mean_size": 10.3}, "DD-PBE0 against r²SCAN": {"on_each_member's_sign": {"agree": 4, "disagree": 0, "too_close_to_tell": 1}, "on_each_pair's_order": {"agree": 7, "disagree": 0, "too_close_to_tell": 3}, "mean_difference": 0.012, "mean_absolute_difference_as_percent_of_the_mean_size": 4.9, "mean_absolute_difference_in_changes_between_members_as_percent_of_their_mean_size": 11.2}, "PBEsol against r²SCAN": {"on_each_member's_sign": {"agree": 4, "disagree": 0, "too_close_to_tell": 1}, "on_each_pair's_order": {"agree": 7, "disagree": 0, "too_close_to_tell": 3}, "mean_difference": 0.042, "mean_absolute_difference_as_percent_of_the_mean_size": 15.5, "mean_absolute_difference_in_changes_between_members_as_percent_of_their_mean_size": 30.0}}}, {"quantity": "migration barrier in the easiest direction less the perfect crystal's, in eV", "methods_and_checks": ["r²SCAN forms and saddles in the DFT code, from a learned potential's search, with the other methods as single points on those structures, scaled to their own lattices. They're at 0 K, with one defect in a small periodic cell. Each migration barrier counts from the lowest state in its own cell, so a boundary that binds the mover can have a higher one than the crystal and still carry more. A migration barrier leaves out the cost of forming the defect. A charged cell has no correction for its images. DD-PBE0 is a dielectric-dependent hybrid, whose share of exact exchange, 0.085, is one over r²SCAN's electronic permittivity of the host. Too few measurements could be compared to pass or fail our migration barriers in semiconductors. The mean error of r²SCAN was 1.39 eV for 5 activation energies of guests in polycrystalline Si, two of them of one guest (51% of their size, with 4 of ours too low). A dopant's measured one includes the cost of forming the defect that carries it, which a migration barrier doesn't. Counted instead from the dopant on its site, as we did only afterwards, As's two values are 30 and 33% too low."], "members": [{"member": "Σ3 (111)[1-10] symmetric tilt boundary", "r²SCAN": 0.06, "HSE06": 0.05, "DD-PBE0": 0.05, "PBEsol": 0.06}, {"member": "Σ9 (221)[1-10] symmetric tilt boundary", "r²SCAN": 0.23, "HSE06": 0.13, "DD-PBE0": 0.16, "PBEsol": 0.2}, {"member": "Σ5 (310)[001] symmetric tilt boundary", "r²SCAN": 0.49, "HSE06": 0.28, "DD-PBE0": 0.34, "PBEsol": 0.31}, {"member": "Σ5 (210)[001] symmetric tilt boundary", "r²SCAN": 0.69, "HSE06": 0.68, "DD-PBE0": 0.64, "PBEsol": 0.67}, {"member": "Σ3 (112)[1-10] symmetric tilt boundary", "r²SCAN": 0.82, "HSE06": 0.85, "DD-PBE0": 0.85, "PBEsol": 1.03}], "agreement": {"margin": 0.05, "all methods": {"on_each_member's_sign": {"agree": 4, "disagree": 0, "too_close_to_tell": 1}, "on_each_pair's_order": {"agree": 10, "disagree": 0}}, "HSE06 against r²SCAN": {"on_each_member's_sign": {"agree": 4, "disagree": 0, "too_close_to_tell": 1}, "on_each_pair's_order": {"agree": 10, "disagree": 0}, "mean_difference": -0.06, "mean_absolute_difference_as_percent_of_the_mean_size": 15.7, "mean_absolute_difference_in_changes_between_members_as_percent_of_their_mean_size": 28.8}, "DD-PBE0 against r²SCAN": {"on_each_member's_sign": {"agree": 4, "disagree": 0, "too_close_to_tell": 1}, "on_each_pair's_order": {"agree": 10, "disagree": 0}, "mean_difference": -0.05, "mean_absolute_difference_as_percent_of_the_mean_size": 13.5, "mean_absolute_difference_in_changes_between_members_as_percent_of_their_mean_size": 21.2}, "PBEsol against r²SCAN": {"on_each_member's_sign": {"agree": 5, "disagree": 0}, "on_each_pair's_order": {"agree": 10, "disagree": 0}, "mean_difference": -0.004, "mean_absolute_difference_as_percent_of_the_mean_size": 19.2, "mean_absolute_difference_in_changes_between_members_as_percent_of_their_mean_size": 40.9}}}, {"quantity": "activation energy of that mover's dilute flux in the easiest direction less the perfect crystal's, in eV (with the segregation energy counted)", "methods_and_checks": ["r²SCAN forms and saddles in the DFT code, from a learned potential's search, with the other methods as single points on those structures, scaled to their own lattices. They're at 0 K, with one defect in a small periodic cell. Each migration barrier counts from the lowest state in its own cell, so a boundary that binds the mover can have a higher one than the crystal and still carry more. A migration barrier leaves out the cost of forming the defect. A charged cell has no correction for its images. DD-PBE0 is a dielectric-dependent hybrid, whose share of exact exchange, 0.085, is one over r²SCAN's electronic permittivity of the host. Too few measurements could be compared to pass or fail our migration barriers in semiconductors. The mean error of r²SCAN was 1.39 eV for 5 activation energies of guests in polycrystalline Si, two of them of one guest (51% of their size, with 4 of ours too low). A dopant's measured one includes the cost of forming the defect that carries it, which a migration barrier doesn't. Counted instead from the dopant on its site, as we did only afterwards, As's two values are 30 and 33% too low."], "members": [{"member": "Σ3 (111)[1-10] symmetric tilt boundary", "r²SCAN": 0.02, "HSE06": 0.02, "DD-PBE0": 0.02, "PBEsol": 0.04}, {"member": "Σ9 (221)[1-10] symmetric tilt boundary", "r²SCAN": -0.22, "HSE06": -0.34, "DD-PBE0": -0.28, "PBEsol": -0.18}, {"member": "Σ5 (310)[001] symmetric tilt boundary", "r²SCAN": -0.44, "HSE06": -0.64, "DD-PBE0": -0.53, "PBEsol": -0.5}, {"member": "Σ5 (210)[001] symmetric tilt boundary", "r²SCAN": -0.26, "HSE06": -0.29, "DD-PBE0": -0.29, "PBEsol": -0.13}, {"member": "Σ3 (112)[1-10] symmetric tilt boundary", "r²SCAN": -0.1, "HSE06": -0.15, "DD-PBE0": -0.1, "PBEsol": -0.02}], "agreement": {"margin": 0.05, "all methods": {"on_each_member's_sign": {"agree": 3, "disagree": 0, "too_close_to_tell": 2}, "on_each_pair's_order": {"agree": 9, "disagree": 0, "too_close_to_tell": 1}}, "HSE06 against r²SCAN": {"on_each_member's_sign": {"agree": 4, "disagree": 0, "too_close_to_tell": 1}, "on_each_pair's_order": {"agree": 9, "disagree": 0, "too_close_to_tell": 1}, "mean_difference": -0.08, "mean_absolute_difference_as_percent_of_the_mean_size": 38.5, "mean_absolute_difference_in_changes_between_members_as_percent_of_their_mean_size": 45.4}, "DD-PBE0 against r²SCAN": {"on_each_member's_sign": {"agree": 4, "disagree": 0, "too_close_to_tell": 1}, "on_each_pair's_order": {"agree": 9, "disagree": 0, "too_close_to_tell": 1}, "mean_difference": -0.036, "mean_absolute_difference_as_percent_of_the_mean_size": 17.3, "mean_absolute_difference_in_changes_between_members_as_percent_of_their_mean_size": 22.2}, "PBEsol against r²SCAN": {"on_each_member's_sign": {"agree": 3, "disagree": 0, "too_close_to_tell": 2}, "on_each_pair's_order": {"agree": 9, "disagree": 0, "too_close_to_tell": 1}, "mean_difference": 0.042, "mean_absolute_difference_as_percent_of_the_mean_size": 31.7, "mean_absolute_difference_in_changes_between_members_as_percent_of_their_mean_size": 40.7}}}]}